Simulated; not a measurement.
{"formula": "Ba2Zn5In3", "space_group": "P-4m2", "property": "Bader charges", "method": {"name": "r²SCAN, with Bader's analysis of the density", "program": "our DFT code", "known_error": "In our tests on over 100 crystals, our DFT code's and VASP's mean charges of an element differed by 0.01 e in the median, and by about 0.3 e at most, in perchlorates, where our DFT code's match a calculation with all the electrons."}, "notes": ["Sites are numbered by element in the order of the structure's list, and are given only where an element's atoms differ by 0.05 e or more.", "A Bader charge is not an oxidation state: in a salt it's usually smaller, and in an alloy it also counts how the atoms share the space.", "Our own script averages the atoms' charges, and gives any maximum of the density on a bond between two like atoms of a non-metal or metalloid to those atoms.", "Electrons between the atoms, as in an electride, count as an atom's unless the density has a maximum there."], "caution": "The crystal's structure or ground state is in some doubt; see the notes after the results.", "structure": {"cell": {"a": 4.742, "c": 11.007}, "sites": [["Ba", "2g", 0, 0.5, 0.2347], ["Zn", "1a", 0, 0, 0], ["Zn", "1b", 0.5, 0.5, 0], ["Zn", "1c", 0.5, 0.5, 0.5], ["Zn", "2g", 0, 0.5, 0.9012], ["In", "1d", 0, 0, 0.5], ["In", "2g", 0, 0.5, 0.6513]], "relaxed_in": "r²SCAN", "starting_structure": "a guess, made by putting other elements into a known structure and scaling its cell"}, "values": {"mean_charges_e": {"Ba": 1.22, "Zn": -0.28, "In": -0.35}, "charges_of_unlike_sites_e": {"Zn1": -0.24, "Zn2": -0.23, "Zn3": -0.23, "Zn4": -0.34, "In1": -0.21, "In2": -0.42}, "mean_basin_volumes_Å3": {"Ba": 27.8, "Zn": 21.3, "In": 28.6}}, "ground_state": {"method": "r²SCAN", "program": "our DFT code", "energy_above_hull_meV_per_atom": 99, "magnetic_order": "ferromagnetic", "kind_of_order_is_decided_in_this_method": false}, "notes_on_the_results": {"notes": ["The remaining notes are on the crystal's structure and ground state.", "The magnetic order is undecided, since no order with opposed spins was tried. DFT often gives a metal weak moments that the real one lacks, so this one's may not be real."]}, "run_times": {"this_property": ["Our DFT code, r²SCAN single point with Bader charges (10 atoms, 384 k-points, spin-polarised): 43 s on 16 vCPUs (AMD EPYC)."]}}